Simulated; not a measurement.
{"material": "P4/nmm ZrSiSe(001) on Pnma Ca₂Si(100)", "family": "metals on semiconductors and insulators", "design": {"substrate": "Ca2Si", "film": "ZrSiSe", "fit": 1}, "method": "One abrupt interface between two stoichiometric slabs in vacuum, at 0 K, with the film strained to the substrate. Indices are on the axes of each space group's standard setting. Each crystal was relaxed beforehand in r²SCAN+rVV10 in VASP. The learned potential PET-MAD ranked its faces and endings, and with D3 chose the arrangement, and but for magnetic metals and some other magnets set the film's thinning and inner displacements and each slab's far face, which DFT holds as they are. r²SCAN+rVV10 in our DFT code (PAW, 480 eV, dipole correction) relaxed up to 6 Å on each side of the interface, and the same atoms of each slab alone, for up to three pairs of endings. The values are those of the pair with the highest work of separation less the cost of its two cuts, which is the potential's less what the bare slabs gain in DFT. Band edges are those of the unstrained bulk crystals in HSE06, plus any spin–orbit shift from r²SCAN in VASP, lined up by the atoms' potentials in each slab's middle, and followed to the interface along any field there.", "check_against_measurements": {"summary": "The barriers were compared with published measurements on 249 pairs, whatever face was measured and with a pair's two barriers related by its measured gap, and were 0.45 eV off for electrons and 0.53 for holes (root mean square), with the largest misses on wide gaps. Their differences between two substrates under one metal beat predicting none, though for electrons only narrowly without the gaps of over 5 eV, but those between two metals on one substrate didn't: they were 0.44 eV off against 0.38, though 70% of those measured at 0.2 eV or more had the right sign. The works were compared with those of 62 pairs, mostly from liquid drops on ceramics or glass and then raised by 28% (the median by which the solid metals' calculated surface energies exceed their liquids' measured surface tensions), and were 0.76 J/m² too high on average, most of all on nitrides, SiC and diamond, and their differences were worse than predicting none (1.04 against 0.54 J/m²). The dipole is unchecked. Where two metals' barriers were calculated to differ by 0.65 eV or more, the measured difference was typically a third of that, so a ranking of metals is the calculation's, and may not hold in real contacts. The 25 electron barriers that were calculated at 0.6 eV or less, with 1.5 eV or more for holes, were 0.5 eV too low on average. About a fifth of the library was added after this comparison: most of its magnets, ordered alloys and semimetals, every crystal of over 24 atoms, and those with Pr, Nd or a noble gas. Eleven electron barriers with those metals, seven of them Cr's, were then 0.77 eV off, or 0.43 without Cr on BN, which was 2.2 eV too low. Three more were stopped unfinished.", "properties": {"electron barrier": {"bar": "missed, with an error in a change of substrate of 0.63 eV, against a bar of 0.40 and 1.31 for predicting no change", "least_change_taken_as_resolved": "0.65 eV"}, "hole barrier": {"bar": "missed, with an error in a change of substrate of 0.80 eV, against a bar of 0.40 and 1.71 for predicting no change", "least_change_taken_as_resolved": "0.8 eV"}}, "failed": {"a barrier's change between two metals on one substrate": "an error of 0.44 eV, against a bar of 0.40 and 0.38 for predicting no change", "work of separation": "an error in a change of 1.04 J/m², against a bar of 0.45 and 0.54 for predicting no change"}}, "known_limit": "Against measurements of liquid metals on crystals with a gap, this method's works of separation did worse than predicting no change. They are those of ideal, clean faces, and can be many times the measured ones, above all on diamond, SiC and nitrides.", "warnings": ["Nothing tests how far the two crystals would react in time, or whether this interface could be grown. Other faces, endings or oxygen contents can give very different values."], "caution": "Some of these results are doubtful; see the notes after them.", "substrate": {"formula": "Ca2Si", "space_group": "Pnma", "lattice_lengths_A": [7.59, 4.809, 8.998], "face": "(100)", "cells_in_the_ending": 1, "outer_planes_before_relaxing": "Ca, Ca at 1.0 Å, Si₂ at 1.8 Å, Ca at 2.5 Å (the cut goes through a plane of Ca₂, and leaves it partly filled, with Ca)", "on_the_relaxed_bare_face": "each element's outermost atom lies at a depth of 0.0 Å for Ca and 1.1 Å for Si", "hse06_gap_eV": 0.68, "r2scan_rvv10_gap_without_spin_orbit_coupling_eV": 0.5, "spin_orbit_coupling_included": false, "bare_ionisation_energy_eV": 2.45, "bare_electron_affinity_eV": 1.77}, "film": {"formula": "ZrSiSe", "space_group": "P4/nmm", "lattice_lengths_A": [3.61, 3.61, 8.538], "face": "(001)", "cells_in_the_ending": 1, "outer_planes_before_relaxing": "Se, Zr at 1.0 Å", "on_the_relaxed_bare_face": "each element's outermost atom lies at a depth of 0.0 Å for Se, 1.1 Å for Zr and 3.3 Å for Si", "note": "The lattice lengths are the unstrained crystal's, and the bare levels the strained film's.", "bare_work_function_eV": 4.94}, "fit": "10 cells of ZrSiSe(001) on 3 of Ca₂Si(100), with [110] along [011], in 129.8 Å² and 228 atoms; the film is strained by +3.2% and −3.5% in the plane and +0.1% along its normal", "values": {"electron_barrier_eV": 0.83, "hole_barrier_eV": -0.16, "work_of_separation_J_per_m2": 0.83, "shortest_distance_across_A": 2.84, "interface_dipole_eV": 2.34}, "standard_errors": {"electron_barrier_eV": 0.2, "hole_barrier_eV": 0.2, "interface_dipole_eV": 0.2}, "definitions": {"electron_barrier_eV": "The substrate's conduction edge less the Fermi level.", "hole_barrier_eV": "The Fermi level less the substrate's valence edge.", "work_of_separation_J_per_m2": "The energy to part the interface into two relaxed slabs, with the film still strained.", "shortest_distance_across_A": "The shortest distance between an atom of the substrate and one of the film.", "interface_dipole_eV": "How far joining raises the film's levels against the substrate's, from where a common vacuum level puts them.", "standard_errors": "Rough allowances for tied endings, a field in a slab, charge in r²SCAN's bands or a semimetal's gap on the k-mesh. They aren't statistical, and leave out the method's own error."}, "search": ["the learned potential PET-MAD, with D3's dispersion, relaxed 32 placings, and has a work of separation of 1.04 J/m² for this one", "Ca₂Si ends, before relaxing and in one cell of its face, in Ca, Ca at 1.0 Å, Si₂ at 1.8 Å, Ca at 2.5 Å (the cut goes through a plane of Ca₂, and leaves it partly filled, with Ca)", "ZrSiSe ends, before relaxing and in one cell of its face, in Se, Zr at 1.0 Å"], "other_endings": [], "bonding": "shortest distance across 2.84 Å (Se–Ca, the film's atom first); contacts within 1.17 times their covalent radii and 0.7 Å of both atoms' shortest: Se–Ca 8.5 per nm² at 2.84–3.23 Å", "structure": {"cell_A": [[4.809, 8.998, 0.0], [-9.618, 8.998, 0.0], [0.0, 0.0, 53.76]], "symbols": "Ca Ca Si Si Ca Ca Ca Ca Si Si Ca Ca Ca Ca Si Si Ca Ca Ca Ca Si Si Ca Ca Ca Ca Si Si Ca Ca Ca Ca Si Si Ca Ca Ca Ca Si Si Ca Ca Ca Ca Si Si Ca Ca Ca Ca Si Si Ca Ca Ca Ca Si Si Ca Ca Ca Ca Si Si Ca Ca Ca Ca Si Si Ca Ca Ca Ca Si Si Ca Ca Ca Ca Si Si Ca Ca Ca Ca Si Si Ca Ca Ca Ca Si Si Ca Ca Ca Ca Si Si Ca Ca Ca Ca Si Si Ca Ca Se Zr Si Si Zr Se Se Zr Si Si Zr Se Se Zr Si Si Zr Se Se Zr Si Si Zr Se Se Zr Si Si Zr Se Se Zr Si Si Zr Se Se Zr Si Si Zr Se Se Zr Si Si Zr Se Se Zr Si Si Zr Se Se Zr Si Si Zr Se Se Zr Si Si Zr Se Se Zr Si Si Zr Se Se Zr Si Si Zr Se Se Zr Si Si Zr Se Se Zr Si Si Zr Se Se Zr Si Si Zr Se Se Zr Si Si Zr Se Se Zr Si Si Zr Se Se Zr Si Si Zr Se Se Zr Si Si Zr Se", "substrate_atoms": 108, "positions_from_the_learned_potential_A": [[-3.61, 16.29, 7.21], [-3.61, 12.65, 7.68], [-1.2, 14.55, 8.33], [-3.61, 9.95, 8.74], [-6.01, 8.47, 9.38], [-1.2, 11.89, 10.26], [-3.6, 15.11, 10.63], [-3.61, 9.68, 11.71], [-6.01, 8.06, 12.36], [-3.61, 12.56, 12.41], [-1.2, 14.17, 13.11], [-1.2, 10.6, 14.14], [-3.61, 16.39, 14.43], [-3.61, 12.82, 15.46], [-1.2, 14.43, 16.16], [-3.61, 9.93, 16.21], [-6.01, 8.32, 16.91], [-1.2, 11.89, 17.94], [-3.61, 15.1, 18.23], [-3.61, 9.67, 19.25], [-6.01, 8.06, 19.95], [-3.61, 12.56, 20.0], [-1.2, 14.17, 20.7], [-1.2, 10.6, 21.73], [-3.61, 16.39, 22.02], [-3.61, 12.82, 23.05], [-1.2, 14.43, 23.75], [-3.61, 9.91, 23.57], [-6.03, 8.33, 24.41], [-1.15, 12.05, 25.66], [-3.64, 15.1, 25.99], [-3.6, 9.61, 26.55], [-5.94, 8.04, 27.32], [-3.59, 12.48, 27.61], [-1.18, 14.39, 28.71], [-1.43, 10.62, 29.09], [1.2, 7.29, 7.21], [1.2, 3.65, 7.68], [-6.01, 14.55, 8.33], [-8.42, 9.95, 8.74], [3.61, 8.47, 9.38], [-6.01, 11.89, 10.26], [1.21, 6.11, 10.63], [-8.42, 9.68, 11.71], [3.61, 8.06, 12.36], [1.2, 3.56, 12.41], [-6.01, 14.17, 13.11], [-6.01, 10.6, 14.14], [1.2, 7.39, 14.43], [1.2, 3.82, 15.46], [-6.01, 14.43, 16.16], [-8.42, 9.93, 16.21], [3.61, 8.32, 16.91], [-6.01, 11.89, 17.94], [1.2, 6.11, 18.23], [-8.42, 9.67, 19.25], [3.61, 8.06, 19.95], [1.2, 3.56, 20.0], [-6.01, 14.17, 20.7], [-6.01, 10.6, 21.73], [1.2, 7.39, 22.02], [1.2, 3.82, 23.05], [-6.01, 14.43, 23.75], [-8.43, 9.93, 23.68], [3.6, 8.34, 24.44], [-6.06, 12.08, 25.69], [1.16, 6.11, 26.01], [-8.39, 9.57, 26.83], [3.59, 8.03, 27.35], [1.18, 3.5, 27.66], [-6.12, 14.42, 28.88], [-5.71, 10.65, 29.05], [-3.61, 7.29, 7.21], [-3.61, 3.65, 7.68], [-1.2, 5.55, 8.33], [1.2, 9.95, 8.74], [-1.2, 8.47, 9.38], [-1.2, 2.9, 10.26], [-3.6, 6.11, 10.63], [1.2, 9.68, 11.71], [-1.2, 8.06, 12.36], [-3.61, 3.56, 12.41], [-1.2, 5.18, 13.11], [-1.2, 1.61, 14.14], [-3.61, 7.39, 14.43], [-3.61, 3.82, 15.46], [-1.2, 5.44, 16.16], [1.2, 9.93, 16.21], [-1.2, 8.32, 16.91], [-1.2, 2.89, 17.94], [-3.61, 6.11, 18.23], [1.2, 9.67, 19.25], [-1.2, 8.06, 19.95], [-3.61, 3.56, 20.0], [-1.2, 5.18, 20.7], [-1.2, 1.61, 21.73], [-3.61, 7.39, 22.02], [-3.61, 3.82, 23.05], [-1.2, 5.44, 23.75], [1.2, 9.93, 23.67], [-1.19, 8.33, 24.38], [-1.2, 3.04, 25.68], [-3.58, 6.11, 25.96], [1.18, 9.59, 26.78], [-1.25, 8.03, 27.27], [-3.61, 3.53, 27.65], [-1.32, 5.51, 28.92], [-1.23, 1.76, 29.1], [2.95, 6.79, 46.55], [0.79, 8.14, 45.42], [2.47, 8.59, 43.26], [1.27, 6.34, 43.29], [2.95, 6.78, 41.12], [0.79, 8.13, 40.09], [2.95, 6.78, 37.92], [0.79, 8.13, 36.89], [2.46, 8.59, 34.73], [1.27, 6.34, 34.76], [2.93, 6.81, 32.61], [0.78, 8.15, 31.38], [-2.34, 13.09, 46.55], [-4.5, 14.44, 45.42], [-2.82, 14.88, 43.26], [-4.02, 12.64, 43.29], [-2.34, 13.08, 41.12], [-4.5, 14.43, 40.09], [-2.34, 13.08, 37.92], [-4.5, 14.43, 36.89], [-2.83, 14.88, 34.72], [-4.03, 12.63, 34.75], [-2.36, 13.07, 32.61], [-4.51, 14.45, 31.43], [-5.7, 12.19, 46.55], [1.75, 4.54, 45.42], [-6.19, 13.98, 43.26], [-7.39, 11.74, 43.29], [-5.71, 12.18, 41.12], [1.75, 4.54, 40.09], [-5.71, 12.18, 37.92], [1.75, 4.53, 36.89], [-6.19, 13.99, 34.72], [-7.38, 11.74, 34.76], [-5.71, 12.21, 32.62], [1.77, 4.57, 31.41], [0.55, 2.29, 46.55], [-1.61, 3.64, 45.42], [0.06, 4.09, 43.26], [-1.14, 1.84, 43.29], [0.54, 2.29, 41.12], [-1.62, 3.64, 40.09], [0.55, 2.29, 37.92], [-1.62, 3.64, 36.89], [0.07, 4.1, 34.72], [-1.14, 1.84, 34.75], [0.56, 2.32, 32.62], [-1.6, 3.65, 31.42], [-1.37, 9.49, 46.55], [-3.54, 10.84, 45.42], [-1.86, 11.28, 43.26], [-3.06, 9.04, 43.29], [-1.38, 9.48, 41.12], [-3.54, 10.83, 40.09], [-1.38, 9.48, 37.92], [-3.54, 10.83, 36.89], [-1.86, 11.28, 34.72], [-3.06, 9.03, 34.75], [-1.37, 9.45, 32.63], [-3.54, 10.8, 31.39], [-4.74, 8.59, 46.55], [-6.9, 9.94, 45.42], [-5.23, 10.38, 43.26], [-6.43, 8.14, 43.29], [-4.74, 8.58, 41.12], [-6.91, 9.93, 40.09], [-4.74, 8.58, 37.92], [-6.91, 9.93, 36.89], [-5.22, 10.38, 34.71], [-6.43, 8.14, 34.74], [-4.73, 8.57, 32.6], [-6.92, 9.94, 31.52], [-8.11, 7.69, 46.55], [4.16, 9.04, 45.42], [-8.59, 9.48, 43.26], [-4.99, 16.23, 43.29], [-8.11, 7.68, 41.12], [4.15, 9.03, 40.09], [-8.11, 7.68, 37.92], [4.15, 9.03, 36.89], [-8.59, 9.49, 34.72], [-4.99, 16.24, 34.75], [-8.12, 7.69, 32.61], [4.15, 9.07, 31.46], [-0.41, 5.89, 46.55], [-2.58, 7.24, 45.42], [-0.9, 7.69, 43.26], [-2.1, 5.44, 43.29], [-0.42, 5.88, 41.12], [-2.58, 7.23, 40.09], [-0.42, 5.88, 37.92], [-2.58, 7.23, 36.89], [-0.9, 7.68, 34.73], [-2.1, 5.43, 34.75], [-0.39, 5.92, 32.62], [-2.56, 7.19, 31.37], [-3.78, 4.99, 46.55], [-5.94, 6.34, 45.42], [-4.26, 6.79, 43.26], [-0.66, 13.54, 43.29], [-3.78, 4.98, 41.12], [-5.95, 6.34, 40.09], [-3.78, 4.98, 37.92], [-5.95, 6.33, 36.89], [-4.26, 6.78, 34.72], [-0.66, 13.53, 34.75], [-3.78, 4.99, 32.6], [-5.96, 6.33, 31.49], [1.99, 10.39, 46.55], [-0.17, 11.74, 45.42], [-3.3, 3.19, 43.26], [0.3, 9.94, 43.29], [1.99, 10.38, 41.12], [-0.18, 11.73, 40.09], [1.99, 10.38, 37.92], [-0.18, 11.73, 36.89], [-3.3, 3.19, 34.71], [0.3, 9.93, 34.76], [1.97, 10.37, 32.62], [-0.19, 11.74, 31.46]], "relaxed_positions_A": [[-3.61, 16.29, 7.21], [-3.61, 12.65, 7.68], [-1.2, 14.55, 8.33], [-3.61, 9.95, 8.74], [-6.01, 8.47, 9.38], [-1.2, 11.89, 10.26], [-3.6, 15.11, 10.63], [-3.61, 9.68, 11.71], [-6.01, 8.06, 12.36], [-3.61, 12.56, 12.41], [-1.2, 14.17, 13.11], [-1.2, 10.6, 14.14], [-3.61, 16.39, 14.43], [-3.61, 12.82, 15.46], [-1.2, 14.43, 16.16], [-3.61, 9.93, 16.21], [-6.01, 8.32, 16.91], [-1.2, 11.89, 17.94], [-3.61, 15.1, 18.23], [-3.61, 9.67, 19.25], [-6.01, 8.06, 19.95], [-3.61, 12.56, 20.0], [-1.2, 14.17, 20.7], [-1.2, 10.6, 21.73], [-3.61, 16.39, 22.02], [-3.61, 12.82, 23.05], [-1.2, 14.43, 23.75], [-3.61, 9.93, 23.6], [-6.02, 8.32, 24.4], [-1.17, 12.01, 25.6], [-3.66, 15.07, 25.96], [-3.58, 9.61, 26.56], [-5.92, 8.04, 27.33], [-3.59, 12.47, 27.6], [-1.19, 14.37, 28.68], [-1.42, 10.67, 29.06], [1.2, 7.29, 7.21], [1.2, 3.65, 7.68], [-6.01, 14.55, 8.33], [-8.42, 9.95, 8.74], [3.61, 8.47, 9.38], [-6.01, 11.89, 10.26], [1.21, 6.11, 10.63], [-8.42, 9.68, 11.71], [3.61, 8.06, 12.36], [1.2, 3.56, 12.41], [-6.01, 14.17, 13.11], [-6.01, 10.6, 14.14], [1.2, 7.39, 14.43], [1.2, 3.82, 15.46], [-6.01, 14.43, 16.16], [-8.42, 9.93, 16.21], [3.61, 8.32, 16.91], [-6.01, 11.89, 17.94], [1.2, 6.11, 18.23], [-8.42, 9.67, 19.25], [3.61, 8.06, 19.95], [1.2, 3.56, 20.0], [-6.01, 14.17, 20.7], [-6.01, 10.6, 21.73], [1.2, 7.39, 22.02], [1.2, 3.82, 23.05], [-6.01, 14.43, 23.75], [-8.42, 9.95, 23.73], [3.59, 8.32, 24.44], [-6.07, 12.01, 25.63], [1.15, 6.07, 26.02], [-8.4, 9.54, 26.84], [3.57, 7.98, 27.36], [1.17, 3.45, 27.68], [-6.09, 14.34, 28.85], [-5.73, 10.65, 29.03], [-3.61, 7.29, 7.21], [-3.61, 3.65, 7.68], [-1.2, 5.55, 8.33], [1.2, 9.95, 8.74], [-1.2, 8.47, 9.38], [-1.2, 2.9, 10.26], [-3.6, 6.11, 10.63], [1.2, 9.68, 11.71], [-1.2, 8.06, 12.36], [-3.61, 3.56, 12.41], [-1.2, 5.18, 13.11], [-1.2, 1.61, 14.14], [-3.61, 7.39, 14.43], [-3.61, 3.82, 15.46], [-1.2, 5.44, 16.16], [1.2, 9.93, 16.21], [-1.2, 8.32, 16.91], [-1.2, 2.89, 17.94], [-3.61, 6.11, 18.23], [1.2, 9.67, 19.25], [-1.2, 8.06, 19.95], [-3.61, 3.56, 20.0], [-1.2, 5.18, 20.7], [-1.2, 1.61, 21.73], [-3.61, 7.39, 22.02], [-3.61, 3.82, 23.05], [-1.2, 5.44, 23.75], [1.2, 9.95, 23.7], [-1.19, 8.32, 24.37], [-1.2, 2.99, 25.63], [-3.58, 6.09, 25.94], [1.16, 9.58, 26.78], [-1.25, 8.01, 27.31], [-3.62, 3.49, 27.64], [-1.37, 5.48, 28.92], [-1.23, 1.77, 29.07], [2.96, 6.79, 46.59], [0.8, 8.14, 45.46], [2.47, 8.59, 43.3], [1.27, 6.34, 43.33], [2.95, 6.79, 41.16], [0.79, 8.14, 40.12], [2.96, 6.79, 37.96], [0.79, 8.14, 36.92], [2.47, 8.6, 34.75], [1.28, 6.35, 34.78], [2.94, 6.81, 32.64], [0.78, 8.16, 31.41], [-2.33, 13.09, 46.59], [-4.49, 14.44, 45.46], [-2.82, 14.89, 43.3], [-4.02, 12.64, 43.33], [-2.34, 13.09, 41.16], [-4.5, 14.44, 40.12], [-2.33, 13.09, 37.96], [-4.5, 14.44, 36.92], [-2.82, 14.89, 34.74], [-4.02, 12.64, 34.78], [-2.35, 13.07, 32.63], [-4.52, 14.45, 31.43], [-5.7, 12.19, 46.59], [1.76, 4.54, 45.46], [-6.18, 13.99, 43.3], [-7.38, 11.74, 43.33], [-5.7, 12.19, 41.16], [1.75, 4.54, 40.12], [-5.7, 12.19, 37.96], [1.75, 4.54, 36.92], [-6.18, 14.0, 34.74], [-7.38, 11.74, 34.78], [-5.7, 12.21, 32.65], [1.78, 4.59, 31.4], [0.56, 2.29, 46.59], [-1.61, 3.64, 45.46], [0.07, 4.09, 43.3], [-1.13, 1.84, 43.33], [0.55, 2.29, 41.16], [-1.61, 3.64, 40.12], [0.55, 2.29, 37.96], [-1.61, 3.64, 36.92], [0.07, 4.1, 34.74], [-1.13, 1.85, 34.78], [0.56, 2.31, 32.65], [-1.59, 3.64, 31.41], [-1.37, 9.49, 46.59], [-3.53, 10.84, 45.46], [-1.85, 11.29, 43.3], [-3.06, 9.04, 43.33], [-1.37, 9.49, 41.16], [-3.54, 10.84, 40.12], [-1.37, 9.49, 37.96], [-3.54, 10.84, 36.92], [-1.86, 11.28, 34.74], [-3.06, 9.03, 34.78], [-1.37, 9.45, 32.65], [-3.54, 10.78, 31.37], [-4.73, 8.59, 46.59], [-6.9, 9.94, 45.46], [-5.22, 10.39, 43.3], [-6.42, 8.14, 43.33], [-4.74, 8.59, 41.16], [-6.9, 9.94, 40.12], [-4.74, 8.59, 37.96], [-6.9, 9.94, 36.92], [-5.22, 10.38, 34.74], [-6.42, 8.14, 34.77], [-4.72, 8.56, 32.63], [-6.92, 9.94, 31.51], [-8.1, 7.69, 46.59], [4.16, 9.04, 45.46], [-8.59, 9.49, 43.3], [-4.98, 16.24, 43.33], [-8.11, 7.69, 41.16], [4.16, 9.04, 40.12], [-8.11, 7.69, 37.96], [4.16, 9.04, 36.92], [-8.59, 9.49, 34.74], [-4.98, 16.24, 34.77], [-8.12, 7.69, 32.63], [4.16, 9.08, 31.45], [-0.41, 5.89, 46.59], [-2.57, 7.24, 45.46], [-0.89, 7.69, 43.3], [-2.09, 5.44, 43.33], [-0.41, 5.89, 41.16], [-2.58, 7.24, 40.12], [-0.41, 5.89, 37.96], [-2.58, 7.24, 36.92], [-0.89, 7.68, 34.75], [-2.09, 5.44, 34.77], [-0.39, 5.91, 32.65], [-2.55, 7.18, 31.39], [-3.77, 4.99, 46.59], [-5.94, 6.34, 45.46], [-4.26, 6.79, 43.3], [-0.65, 13.54, 43.33], [-3.78, 4.99, 41.16], [-5.94, 6.34, 40.12], [-3.78, 4.99, 37.96], [-5.94, 6.34, 36.92], [-4.26, 6.78, 34.74], [-0.66, 13.53, 34.77], [-3.78, 4.99, 32.63], [-5.95, 6.31, 31.47], [2.0, 10.39, 46.59], [-0.17, 11.74, 45.46], [-3.3, 3.19, 43.3], [0.31, 9.94, 43.33], [1.99, 10.39, 41.16], [-0.17, 11.74, 40.12], [1.99, 10.39, 37.96], [-0.17, 11.74, 36.92], [-3.3, 3.19, 34.74], [0.31, 9.94, 34.78], [1.98, 10.38, 32.65], [-0.19, 11.74, 31.46]], "largest_force_eV_per_A": 0.015}, "notes_on_the_results": {"warnings": ["Ca₂Si's bare levels, and so the dipole, are those of its partly filled plane, and may be far from a real surface's. So may the line-up, where the crystals hardly bond.", "The Fermi level has reached r²SCAN's own valence band, whose carriers hold it back, so the barriers are less sure. The edges are read just behind the relaxed atoms.", "A negative barrier's size isn't reliable, since the edges were corrected after the charge had settled, and the k-mesh misses the band's extremum. It means that there is little or no barrier, and that the other is about the gap.", "ZrSiSe has few states at its Fermi level, which its faces, strain or doping can therefore move, and it's calculated without spin–orbit coupling."]}, "run_times": ["structure search with the learned potential PET-MAD and D3 (228 atoms): 186 s on 16 vCPUs (AMD EPYC).", "r²SCAN+rVV10 potentials and edges of a bulk crystal in our DFT code (12 atoms): 7 s on 16 vCPUs (AMD EPYC).", "HSE06 band edges of a bulk crystal in our DFT code (12 atoms): 19 s on 16 vCPUs (Intel Xeon).", "r²SCAN+rVV10 relaxation of a slab in our DFT code, 3 runs (108 to 228 atoms): 77 to 1,084 s each on 16 vCPUs (Intel Xeon).", "r²SCAN+rVV10 single point of a slab in our DFT code (228 atoms): 613 s on 60 vCPUs (Intel Xeon).", "r²SCAN+rVV10 single point of a slab in our DFT code, 2 runs (108 to 120 atoms): 352 to 396 s each on 16 vCPUs (Intel Xeon)."]}